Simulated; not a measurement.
{"series": "Core-level shifts of the host's atoms around a guest on a site of Si next to In on a site of Si in silicon", "what_changes": "the guest and the charge, and with them at times the shape or the kind of site", "about": "These values are gathered from the members' own records, and the series may have further members that aren't given here. A pair of members is compared in the methods that have both. The methods disagree on it if two put it in opposite orders, each by more than any stated margin, and it's otherwise too close to tell if one is within that margin. Signs are counted likewise. A percentage is null where the mean size is within the margin. Agreement between methods doesn't show that they're right.", "quantities": [{"quantity": "the Si 2p shift of the defect's own Si, or else of the one whose bonds it changes most, or if our count of bonds finds none, of the one within 5.5 Å that has the largest initial-state shift, against its own site in the perfect crystal (or, if it's on none, the mean of the sites), in eV", "methods_and_checks": ["Each is a ΔSCF shift in VASP, with a whole core hole, on r²SCAN's structure in a cell of 216 sites, and is positive for a higher binding energy. A small v is a vacancy. This method missed its lab check: r²SCAN's shifts of hosts' atoms were a mean 56% off those measured for the same bonds at surfaces, at interfaces and in films, mostly too large at charged defects and too small at neutral ones, and its shifts of guests were 89% off. That of Si–H in silicon had the wrong sign, and no metal's line was checked. In our tests on a few gas molecules, the frozen core of this PAW file for Si made Si 2p shifts about 10% larger than all-electron ΔSCF's in PySCF with bonds to F or Cl, and about 20% with bonds to O. With one k-point, atoms that should be alike beside a deep defect in silicon can differ in their places and shifts, and the most shifted of them is the one given. "], "members": [{"member": "Al_Si–In_Si(0)", "note": "The Si is on or near a site of its own, 2.4 Å from the nearest part of the defect, and has 3 Si at 2.34 to 2.37 Å and 1 Al at 2.39 Å.", "r²SCAN": -0.42, "HSE06": -0.39, "PBEsol": -0.38}, {"member": "As_Si–In_Si(0)", "note": "The Si is on or near a site of its own, 2.4 Å from the nearest part of the defect, and has 3 Si at 2.34 to 2.37 Å and 1 As at 2.39 Å. Another Si's initial-state shift in r²SCAN is the other way, -0.46 eV against this one's +0.48.", "r²SCAN": 0.45, "HSE06": 0.47, "PBEsol": 0.4}, {"member": "Au_Si–In_Si(-2)", "note": "The Si is on or near a site of its own, 2.4 Å from the nearest part of the defect, and has 3 Si at 2.32 to 2.35 Å and 1 Au at 2.35 Å.", "r²SCAN": -1.17, "HSE06": -1.2, "PBEsol": -1.07}, {"member": "B_Si–In_Si(0)", "note": "The Si is on or near a site of its own, 2.5 Å from the nearest part of the defect, and has 3 Si at 2.33 to 2.36 Å and 1 In at 2.54 Å. In the search for starts, another spin was too close to this closed shell to tell which is lower. With the hole the lowest empty level lies only 0.17 eV in PBEsol above the highest filled one, at this k-point. So some charge may have fallen towards that hole, or another final state may lie close by, and this shift is less sure.", "r²SCAN": -0.59, "HSE06": -0.57, "PBEsol": -0.52}, {"member": "Bi_Si–In_Si(0)", "note": "The Si is on or near a site of its own, 2.5 Å from the nearest part of the defect, and has 3 Si at 2.33 Å and 1 In at 2.49 Å.", "r²SCAN": -0.49, "HSE06": -0.5, "PBEsol": -0.43}, {"member": "C_Si–In_Si(-1)", "note": "The Si is on or near a site of its own, 2.6 Å from the nearest part of the defect, and has 3 Si at 2.33 to 2.35 Å and 1 In at 2.56 Å.", "r²SCAN": -0.79, "HSE06": -0.8, "PBEsol": -0.71}, {"member": "Ga_Si–In_Si(0)", "note": "The Si is on or near a site of its own, 2.5 Å from the nearest part of the defect, and has 3 Si at 2.32 to 2.36 Å and 1 In at 2.51 Å.", "r²SCAN": -0.41, "HSE06": -0.4, "PBEsol": -0.37}, {"member": "Ge_Si–In_Si(-1)", "note": "The Si is on or near a site of its own, 2.5 Å from the nearest part of the defect, and has 3 Si at 2.33 Å and 1 In at 2.51 Å.", "r²SCAN": -0.83, "HSE06": -0.85, "PBEsol": -0.75}, {"member": "In_Si–In_Si(0)", "note": "The Si is on or near a site of its own, 2.5 Å from the nearest part of the defect, and has 3 Si at 2.33 to 2.36 Å and 1 In at 2.49 Å.", "r²SCAN": -0.37, "HSE06": -0.36, "PBEsol": -0.33}], "agreement": {"margin": 0.1, "all methods": {"on_each_member's_sign": {"agree": 9, "disagree": 0}, "on_each_pair's_order": {"agree": 28, "disagree": 0, "too_close_to_tell": 8}}, "HSE06 against r²SCAN": {"on_each_member's_sign": {"agree": 9, "disagree": 0}, "on_each_pair's_order": {"agree": 29, "disagree": 0, "too_close_to_tell": 7}, "mean_difference": 0.00222, "mean_absolute_difference_as_percent_of_the_mean_size": 2.9, "mean_absolute_difference_in_changes_between_members_as_percent_of_their_mean_size": 5.0}, "PBEsol against r²SCAN": {"on_each_member's_sign": {"agree": 9, "disagree": 0}, "on_each_pair's_order": {"agree": 28, "disagree": 0, "too_close_to_tell": 8}, "mean_difference": 0.0511, "mean_absolute_difference_as_percent_of_the_mean_size": 10.1, "mean_absolute_difference_in_changes_between_members_as_percent_of_their_mean_size": 9.4}}}]}